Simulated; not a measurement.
{"series": "Ordered monolayers: R–OH → RO* + H*; bare anatase TiO₂(101); 2.58 molecules per nm²", "what_changes": "the tail", "about": "These values are gathered from the members' own records, and the series may have further members that aren't given here. A pair of members is compared in the methods that have both. The methods disagree on it if two put it in opposite orders, each by more than any stated margin, and it's otherwise too close to tell if one is within that margin. Signs are counted likewise. A percentage is null where the mean size is within the margin. Agreement between methods doesn't show that they're right.", "quantities": [{"quantity": "the energy of the equation, per molecule, in eV", "methods_and_checks": ["Plane-wave PAW DFT in VASP 6.6.1, at 0 K with no vibrations. rev-vdW-DF2 relaxed the structures, and r²SCAN+rVV10, optB88-vdW and BEEF-vdW are single points on those. These calculations missed our marks against measured monolayers, as their changes of work function are off by 69 to 87%, mostly too negative, and their energies are unchecked. A second, harder search of 55 random layers found a packing over 0.1 eV lower for 3 of them, by up to 0.3 eV (16%). It moved their changes of work function, which depend strongly on the packing, by about 0.14 eV (12%) on average, and by up to 1.6 eV."], "members": [{"member": "R = butyl", "note": "Protons moved as it relaxed. In each cell the molecules have given none to the face, where by the equation they give 1. The values are of the relaxed structure.", "rev-vdW-DF2": -1.23, "r²SCAN+rVV10": -1.37, "optB88-vdW": -1.45, "BEEF-vdW": -0.95}, {"member": "R = phenyl", "rev-vdW-DF2": -1.24, "r²SCAN+rVV10": -1.4, "optB88-vdW": -1.45, "BEEF-vdW": -0.93}, {"member": "R = octyl", "note": "Protons moved as it relaxed. In each cell the molecules have given none to the face, where by the equation they give 1. The values are of the relaxed structure.", "rev-vdW-DF2": -1.52, "r²SCAN+rVV10": -1.65, "optB88-vdW": -1.86, "BEEF-vdW": -1.21}, {"member": "R = 1H,1H,2H,2H-perfluorodecyl", "note": "Protons moved as it relaxed. In each cell the molecules have given none to the face, where by the equation they give 1. The values are of the relaxed structure.", "rev-vdW-DF2": -1.66, "r²SCAN+rVV10": -1.96, "optB88-vdW": -2.25, "BEEF-vdW": -1.57}, {"member": "R = dodecyl", "note": "Protons moved as it relaxed. In each cell the molecules have given none to the face, where by the equation they give 1. The values are of the relaxed structure.", "rev-vdW-DF2": -1.88, "r²SCAN+rVV10": -2.01, "optB88-vdW": -2.36, "BEEF-vdW": -1.49}, {"member": "R = octadecyl", "note": "Protons moved as it relaxed. In each cell the molecules have given none to the face, where by the equation they give 1. The values are of the relaxed structure.", "rev-vdW-DF2": -2.4, "r²SCAN+rVV10": -2.56, "optB88-vdW": -3.1, "BEEF-vdW": -1.85}], "agreement": {"margin": 0.1, "all methods": {"on_each_member's_sign": {"agree": 6, "disagree": 0}, "on_each_pair's_order": {"agree": 13, "disagree": 0, "too_close_to_tell": 2}}, "r²SCAN+rVV10 against rev-vdW-DF2": {"on_each_member's_sign": {"agree": 6, "disagree": 0}, "on_each_pair's_order": {"agree": 13, "disagree": 0, "too_close_to_tell": 2}, "mean_difference": -0.17, "mean_absolute_difference_as_percent_of_the_mean_size": 10.3, "mean_absolute_difference_in_changes_between_members_as_percent_of_their_mean_size": 12.1}, "optB88-vdW against rev-vdW-DF2": {"on_each_member's_sign": {"agree": 6, "disagree": 0}, "on_each_pair's_order": {"agree": 14, "disagree": 0, "too_close_to_tell": 1}, "mean_difference": -0.423, "mean_absolute_difference_as_percent_of_the_mean_size": 25.6, "mean_absolute_difference_in_changes_between_members_as_percent_of_their_mean_size": 46.8}, "BEEF-vdW against rev-vdW-DF2": {"on_each_member's_sign": {"agree": 6, "disagree": 0}, "on_each_pair's_order": {"agree": 13, "disagree": 0, "too_close_to_tell": 2}, "mean_difference": 0.322, "mean_absolute_difference_as_percent_of_the_mean_size": 19.4, "mean_absolute_difference_in_changes_between_members_as_percent_of_their_mean_size": 33.2}}}, {"quantity": "the change of work function, in eV", "methods_and_checks": ["Plane-wave PAW DFT in VASP 6.6.1, at 0 K with no vibrations. rev-vdW-DF2 relaxed the structures, and r²SCAN+rVV10, optB88-vdW and BEEF-vdW are single points on those. These calculations missed our marks against measured monolayers, as their changes of work function are off by 69 to 87%, mostly too negative, and their energies are unchecked. A second, harder search of 55 random layers found a packing over 0.1 eV lower for 3 of them, by up to 0.3 eV (16%). It moved their changes of work function, which depend strongly on the packing, by about 0.14 eV (12%) on average, and by up to 1.6 eV."], "members": [{"member": "R = butyl", "note": "Protons moved as it relaxed. In each cell the molecules have given none to the face, where by the equation they give 1. The values are of the relaxed structure.", "rev-vdW-DF2": -1.86, "r²SCAN+rVV10": -1.89, "optB88-vdW": -1.87, "BEEF-vdW": -1.85}, {"member": "R = phenyl", "rev-vdW-DF2": -0.98, "r²SCAN+rVV10": -0.91, "optB88-vdW": -0.99, "BEEF-vdW": -0.91}, {"member": "R = octyl", "note": "Protons moved as it relaxed. In each cell the molecules have given none to the face, where by the equation they give 1. The values are of the relaxed structure.", "rev-vdW-DF2": -1.34, "r²SCAN+rVV10": -1.36, "optB88-vdW": -1.35, "BEEF-vdW": -1.33}, {"member": "R = 1H,1H,2H,2H-perfluorodecyl", "note": "Protons moved as it relaxed. In each cell the molecules have given none to the face, where by the equation they give 1. The values are of the relaxed structure.", "rev-vdW-DF2": -0.93, "r²SCAN+rVV10": -0.94, "optB88-vdW": -0.94, "BEEF-vdW": -0.92}, {"member": "R = dodecyl", "note": "Protons moved as it relaxed. In each cell the molecules have given none to the face, where by the equation they give 1. The values are of the relaxed structure.", "rev-vdW-DF2": -1.37, "r²SCAN+rVV10": -1.38, "optB88-vdW": -1.37, "BEEF-vdW": -1.36}, {"member": "R = octadecyl", "note": "Protons moved as it relaxed. In each cell the molecules have given none to the face, where by the equation they give 1. The values are of the relaxed structure.", "rev-vdW-DF2": -1.32, "r²SCAN+rVV10": -1.34, "optB88-vdW": -1.32, "BEEF-vdW": -1.31}], "agreement": {"margin": 0.3, "all methods": {"on_each_member's_sign": {"agree": 6, "disagree": 0}, "on_each_pair's_order": {"agree": 11, "disagree": 0, "too_close_to_tell": 4}}, "r²SCAN+rVV10 against rev-vdW-DF2": {"on_each_member's_sign": {"agree": 6, "disagree": 0}, "on_each_pair's_order": {"agree": 11, "disagree": 0, "too_close_to_tell": 4}, "mean_difference": -0.00333, "mean_absolute_difference_as_percent_of_the_mean_size": 2.1, "mean_absolute_difference_in_changes_between_members_as_percent_of_their_mean_size": 9.2}, "optB88-vdW against rev-vdW-DF2": {"on_each_member's_sign": {"agree": 6, "disagree": 0}, "on_each_pair's_order": {"agree": 11, "disagree": 0, "too_close_to_tell": 4}, "mean_difference": -0.00667, "mean_absolute_difference_as_percent_of_the_mean_size": 0.5, "mean_absolute_difference_in_changes_between_members_as_percent_of_their_mean_size": 1.4}, "BEEF-vdW against rev-vdW-DF2": {"on_each_member's_sign": {"agree": 6, "disagree": 0}, "on_each_pair's_order": {"agree": 11, "disagree": 0, "too_close_to_tell": 4}, "mean_difference": 0.02, "mean_absolute_difference_as_percent_of_the_mean_size": 1.5, "mean_absolute_difference_in_changes_between_members_as_percent_of_their_mean_size": 5.1}}}]}